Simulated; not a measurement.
{"formula": "La6NiCl11", "space_group": "C2/m", "property": "magnetic ground state among collinear orders", "method": {"name": "r²SCAN+rVV10", "program": "dft", "known_error": "On insulators without a U in our tests, it told rightly whether a magnet has a net moment or is an antiferromagnet in 124 of 135, missed measured ordered moments by 0.4 μB on average, and gave an order to 9 of 22 that really have none. Its competing phases and elements may have used any of our builds. Put on one zero, their energies agreed within 0.13 meV per atom in nine of ten, but about one magnetic run in fifty ended in another state."}, "notes": ["The moments are spins alone, and a site's is that within a sphere whose radius is about 0.4 of its atom's shortest bond.", "A label such as La2 counts that element's sites, in the structure's order."], "caution": "Some of these results are doubtful; see the notes after them.", "values": {"magnetic_order": "ferromagnetic", "kind_of_order_is_decided_in_this_method": false, "net_moment_μB_per_formula_unit": 1.0, "magnetisation_T": 0.024, "site_moments_μB": {"La2": 0.09, "Ni": 0.16}, "list_of_orders": [{"order": "parallel spins", "energy_meV_per_magnetic_atom": 0}, {"order": "spins opposed in none of the Ni–Ni pairs at 7.41 Å and half at 8.27 Å", "energy_meV_per_magnetic_atom": 0.0}, {"order": "spins opposed in none of the Ni–Ni pairs at 7.41 Å and all at 8.27 Å", "energy_meV_per_magnetic_atom": 0.1}, {"order": "spins opposed in all of the Ni–Ni pairs at 7.41 Å and none at 8.27 Å", "energy_meV_per_magnetic_atom": 0.4}]}, "structure": {"cell": {"a": 10.415, "b": 12.861, "c": 7.408, "beta": 96.29}, "sites": [["La", "4i", 0.1845, 0, 0.2272], ["La", "8j", 0.1477, 0.155, 0.7617], ["Ni", "2a", 0, 0, 0], ["Cl", "2c", 0, 0, 0.5], ["Cl", "4i", 0.3163, 0, 0.6162], ["Cl", "8j", 0.1202, 0.2182, 0.3591], ["Cl", "8j", 0.1499, 0.3572, 0.9385]], "relaxed_in": "r²SCAN+rVV10", "starting_structure": "a guess, made by putting other elements into another crystal's structure, and relaxing or resizing it with learned potentials"}, "ground_state": {"method": "r²SCAN+rVV10", "program": "dft", "energy_above_hull_meV_per_atom": 0}, "notes_on_the_results": {"notes": ["By their coarse meshes of k-points, the list's energies can be several meV off.", "The magnetic order is undecided, since the lowest states are too close to rank with confidence. One of them has opposed spins and no net moment, and the values are for another. The pairs that Cl bridges at over 140° are La–Cl–La at 5.75 Å (142°) and 6.15 Å (180°). The spins lie 7.4 Å or more apart and hardly couple, so they would be paramagnetic at all but the lowest temperatures.", "This is the lowest state found from 11 collinear starts. The list's distances and energies, per magnetic atom, are from rougher runs with fewer k-points, on the structure relaxed from parallel spins. With the full k-points, and relaxed only where that promised a gain, the best other state lies within 0.1 meV per magnetic atom of it. The list leaves out further states, from +0.4 up. The atoms that count as magnetic here are 2/3 of the La and all of the Ni.", "In r²SCAN+rVV10, a gap as narrow as this crystal's is often half the real one, or less."]}}